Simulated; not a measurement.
{"film": "amorphous Ga–Zn oxide (Ga:Zn = 1:1)", "defect": "an oxygen vacancy", "series": "Oxygen vacancies in amorphous Ga–Zn oxide (Ga:Zn = 1:1), from site to site", "method": "Plane-wave PAW DFT in our DFT code, at the one k-point (¼, ¼, ¼) and at the film's own fixed lattice. r²SCAN found the structures, with the middle of a smooth cutoff at 330 eV in the searches and then at 540 eV. HSE06, DD-PBE0 and HISS are single points at those structures, at 510 eV. DD-PBE0 has 1/ε∞ = 0.306 of exact exchange, by the film's calculated ε∞, and HISS is a double range-separated hybrid. An even number of electrons was relaxed without spin, and then tested for a lower magnetic state in r²SCAN, but in the hybrids only at saddles with a narrow gap. \"HSE06, relaxed\" is no single point, but has each structure converged again in HSE06. At each charge DFT relaxed starting structures about the site, and for a full shell that stayed there a learned potential proposed more. The lowest form at the site was taken, which needn't be the lowest in the cell. Where hops were searched, it then settled, step by step, into any lower minimum that it reaches with its electrons kept, either over less than 0.2 eV or, if that minimum is no hop away, by a way no higher than its lowest hop. Values are for the settled form unless they say otherwise. A vacancy lies at that O site of the perfect film which is left over when all O are matched to those by the least movement, so it can move while trapped electrons stay on some of the same metals. An ionised one often settles at another site, and its main level then includes that move. Annealing, which wasn't done, would let an ionised one find lower sites and the glass close up further about it, and so raise its levels. A hop moves an O or H by over 1.5 Å to another site, or changes what an H is bonded to. It keeps any trapped electrons at every minimum and saddle on its way, and in r²SCAN has a barrier back of at least 0.15 eV. Its barrier is r²SCAN's highest saddle over the start, with no zero-point energy or correction for images. Where it has several, those within 0.1 eV of that one were tested too, and some lower ones, as where its prefactor is large. Its rate adds the waiting time over any of them that lengthens the wait by a quarter or more in some method. An untested one may still be the slowest. A rate is along that one way, and counts no time in any minimum but the start. A hop's end may fall further. A single hop may be undone, so these aren't the activation energies of diffusion. Climbing-image nudged elastic bands (NEBs) ran towards the likeliest neighbouring minima. A saddle was sought at each hump, and any that converged was relaxed down both sides, until saddles, or NEBs with no hump, joined the two ends, or a few rounds had run. The lowest hops found are given, with each sort of end in turn. Rates are from harmonic transition-state theory with quantum modes and no thermal expansion, times Skodje and Truhlar's tunnelling factor for a parabolic barrier. A prefactor is one saddle's rate divided by exp(−barrier/kT), so it includes the zero-point energy, which the barrier leaves out. Every method's rate has r²SCAN's prefactor, in which any other mode within 15 cm⁻¹ of zero counts as 15. The modes are the whole cell's, at the lower cutoff. Structures and charges are r²SCAN's. In, Ga and Zn count as bonded to O within 2.65, 2.35 and 2.5 Å, and to H within 2.45, 2.2 and 2.25. A bond to O is broken or made if it passes that by 0.15 Å on both sides. Coordinates are in Å from the O, the vacant site, the H or the middle of two H.", "film's_making": "The film is modelled by 8 cubic, periodic and stoichiometric cells of 162 atoms, with no surface and no hydrogen of their own. A learned potential cooled each from a melt, at 10 K/ps from 1,900 to 700 K, at no pressure. r²SCAN relaxed the cells to zero pressure, though a cube keeps a shear stress of about 1 GPa, and aged them: it put a vacancy (neutral, and +2) or a proton at each O, or a hydride beside each metal atom, relaxed, undid that and relaxed again, and kept any form that was over 0.04 eV lower with no O–O or metal–metal bond. A wider search can still find lower ones. A sputtered or ALD film isn't made so, and its structure may differ.", "known_errors": "At 34 sites r²SCAN's search was repeated with twice the effort and another seed. Of their 50 lowest barriers, 37 stayed within 0.05 eV. The rest moved by a median of 24%, and three several-fold, mostly as the defect began in another form. At the full cutoff and with opposite finite differences, 12 hops' r²SCAN prefactors moved by 0.08 of a decade (root mean square; 20%), but the harmonic approximation itself wasn't tested. Converged again in cells eight times as large, in r²SCAN at the lower cutoff, 61 barriers moved by 0.10 eV (root mean square; 12% of their mean), and most where the defect rearranges the film widely. Nine more had saddles whose filled level lay over r²SCAN's conduction edge or within 0.3 eV of it, and at least four of those ionised. Even with their electrons kept at the defect, the nine fell by 25% on average (17% in HSE06 at those structures), and two by over 75%. At the same structures, 31 r²SCAN barriers differed in VASP by 0.05 eV (root mean square; 6%). Against the RPA at the same structures, 36 barriers of defects with H were on average 12% lower in r²SCAN, and 7 to 8% in HSE06 and DD-PBE0, while HISS's scattered by 12%. For 24 of bare vacancies, the root mean square difference was 5% in HSE06 and DD-PBE0, 10% in r²SCAN and 14% in HISS. ", "lab_check": "We found no measured barrier or rate that is known to be this defect's, so these values are unchecked. Models of films' anneals and transistors' drift that were built on like calculations have missed their tests against measurements.", "cell": {"atoms": "Ga36 Zn36 O90", "side_Å": 12.66, "film's_density_g/cm³": 5.17}, "site": "cell 6, site 107 (Ga2Zn), an O that was chosen at random, apart from its cell's others", "charges": [{"charge": "+2", "start": {"vacant_O_site_in_the_perfect_film": {"its_metals_(and_how_many_O_each_has)": "Ga at 1.80 Å (4 O), Ga at 1.83 Å (4 O), Zn at 1.95 Å (4 O)", "Bader_charge_e": -1.31, "electron's_potential_energy_over_the_mean_at_O_eV": -0.08}}, "search": "13 relaxations at neighbouring places, 38 NEBs and 37 saddles, after pooling with another search in this cell", "hops": [{"hop": "the vacancy moves", "saddles_on_the_way": 1, "film's_change": {"furthest_move": "O by 1.69 Å", "move_over_0.5_Å": "2 O and 1 Zn", "bonds_broken": "1 Zn–O", "bonds_made": "1 Zn–O"}, "saddle": {"its_unstable_mode_moves_most": "O", "moving_O's_metals": "Ga at 1.73 Å (4 O), Ga at 1.77 Å (4 O)", "atoms_within_3.5_Å_of_the_moving_O_xyz": "O 0.00 0.00 0.00; Ga -0.29 -1.41 -0.95; Ga 0.21 1.75 0.15; O -0.67 1.93 1.79; O 2.11 1.99 0.02; O 1.25 -0.61 2.58; O 0.30 -3.03 -0.25; Zn -2.33 0.51 1.98; O -0.50 -1.47 -2.73; O -2.16 -2.17 -0.75; O -0.15 3.23 -0.88; Zn 3.08 -1.07 -0.85; Zn -0.24 -1.74 2.95; Zn 0.43 1.09 3.25", "imaginary_wavenumber_cm⁻¹": 109}, "end": {"metals_about_the_emptied_site": "Ga2Zn"}, "end_over_the_start_eV": {"r²SCAN": -0.32, "HSE06": -0.38, "DD-PBE0": -0.4, "HISS": -0.44, "HSE06, relaxed": -0.38}, "barrier_eV": {"r²SCAN": 0.21, "HSE06": 0.19, "DD-PBE0": 0.17, "HISS": 0.14, "HSE06, relaxed": 0.19}, "barrier's_range_across_methods": {"eV": 0.07, "percent_of_their_mean": 41}, "zero-point_change_eV": 0.01, "rates": {"100 °C": {"prefactor_THz": 2.3, "log10_of_the_rate_per_second": {"r²SCAN": 9.5, "HSE06": 9.9, "DD-PBE0": 10.1, "HISS": 10.5, "HSE06, relaxed": 9.9}, "range_in_decades": 1.0}, "250 °C": {"prefactor_THz": 2.6, "log10_of_the_rate_per_second": {"r²SCAN": 10.3, "HSE06": 10.6, "DD-PBE0": 10.8, "HISS": 11.1, "HSE06, relaxed": 10.6}, "range_in_decades": 0.7}, "400 °C": {"prefactor_THz": 2.7, "log10_of_the_rate_per_second": {"r²SCAN": 10.8, "HSE06": 11.0, "DD-PBE0": 11.2, "HISS": 11.4, "HSE06, relaxed": 11.0}, "range_in_decades": 0.5}}}, {"hop": "the vacancy moves", "saddles_on_the_way": 2, "film's_change": {"furthest_move": "O by 1.84 Å", "move_over_0.5_Å": "5 O and 2 Zn", "bonds_broken": "1 Ga–O and 2 Zn–O", "bonds_made": "2 Ga–O and 3 Zn–O"}, "saddle": {"its_unstable_mode_moves_most": "O", "moving_O's_metals": "Ga at 1.75 Å (4 O), Ga at 1.78 Å (4 O)", "atoms_within_3.5_Å_of_the_moving_O_xyz": "O 0.00 0.00 0.00; Ga -0.46 -0.73 1.53; Ga 0.94 -0.72 -1.33; O -1.05 0.65 2.52; O 2.41 -1.45 -0.53; O -1.32 2.18 -1.33; O 0.97 0.54 -2.66; O -2.21 -1.68 1.22; O 0.00 -2.22 -2.11; O 0.21 -2.44 1.91; Zn -1.79 -2.49 -0.54; Zn 2.93 -0.68 1.27; Ga -0.03 2.20 2.42", "imaginary_wavenumber_cm⁻¹": 98}, "end": {"metals_about_the_emptied_site": "Ga2Zn"}, "end_over_the_start_eV": {"r²SCAN": 0.42, "HSE06": 0.44, "DD-PBE0": 0.48, "HISS": 0.53, "HSE06, relaxed": 0.44}, "barrier_eV": {"r²SCAN": 0.72, "HSE06": 0.74, "DD-PBE0": 0.76, "HISS": 0.78, "HSE06, relaxed": 0.74}, "barrier's_range_across_methods": {"eV": 0.05, "percent_of_their_mean": 7}, "zero-point_change_eV": -0.01, "rates": {"100 °C": {"prefactor_THz": 6.0, "log10_of_the_rate_per_second": {"r²SCAN": 3.0, "HSE06": 2.8, "DD-PBE0": 2.5, "HISS": 2.3, "HSE06, relaxed": 2.8}, "range_in_decades": 0.7}, "250 °C": {"prefactor_THz": 6.2, "log10_of_the_rate_per_second": {"r²SCAN": 5.8, "HSE06": 5.7, "DD-PBE0": 5.4, "HISS": 5.3, "HSE06, relaxed": 5.7}, "range_in_decades": 0.5}, "400 °C": {"prefactor_THz": 6.2, "log10_of_the_rate_per_second": {"r²SCAN": 7.4, "HSE06": 7.3, "DD-PBE0": 7.1, "HISS": 7.0, "HSE06, relaxed": 7.2}, "range_in_decades": 0.4}}}, {"hop": "the vacancy moves", "saddles_on_the_way": 4, "at_the_highest": "a rearrangement on the way", "film's_change": {"furthest_move": "O by 1.64 Å", "move_over_0.5_Å": "9 O, 2 Zn and 1 Ga", "bonds_broken": "2 Ga–O and 5 Zn–O", "bonds_made": "2 Ga–O and 4 Zn–O"}, "saddle": {"its_unstable_mode_moves_most": "O", "moving_O's_metals": "Ga at 1.86 Å (4 O), Ga at 1.90 Å (4 O), Zn at 2.49 Å (4 O)", "atoms_within_3.5_Å_of_the_moving_O_xyz": "O 0.00 0.00 0.00; Ga 1.50 -0.62 0.90; Ga -1.27 -0.47 -1.33; Zn 1.66 -0.29 -1.84; O -2.34 0.97 -0.89; O 2.04 -1.68 -0.59; O 2.54 0.90 0.69; O -1.15 -2.32 -1.14; O 0.64 2.66 -1.07; Ga -1.28 2.51 -0.84; Zn -1.90 -1.18 2.12; Zn -1.13 1.92 2.24; Ga 1.80 2.56 0.44; Zn 0.66 -3.21 -0.97", "imaginary_wavenumber_cm⁻¹": 124}, "end": {"metals_about_the_emptied_site": "GaZn2"}, "end_over_the_start_eV": {"r²SCAN": 0.69, "HSE06": 0.75, "DD-PBE0": 0.83, "HISS": 0.97, "HSE06, relaxed": 0.75}, "barrier_eV": {"r²SCAN": 0.92, "HSE06": 0.96, "DD-PBE0": 1.01, "HISS": 1.05, "HSE06, relaxed": 0.97}, "barrier's_range_across_methods": {"eV": 0.13, "percent_of_their_mean": 13}, "zero-point_change_eV": -0.04, "other_saddles_that_slow_it": [{"over_r²SCAN's_highest_eV": {"r²SCAN": -0.05, "HSE06": -0.05, "DD-PBE0": -0.05, "HISS": -0.02}, "imaginary_wavenumber_cm⁻¹": 42, "zero-point_change_eV": -0.05, "prefactor_THz": {"100 °C": 71.0, "250 °C": 59.0, "400 °C": 55.0}}], "rates": {"100 °C": {"prefactor_THz": 150.0, "log10_of_the_rate_per_second": {"r²SCAN": 1.6, "HSE06": 1.0, "DD-PBE0": 0.3, "HISS": -0.3, "HSE06, relaxed": 0.9}, "range_in_decades": 1.9}, "250 °C": {"prefactor_THz": 130.0, "log10_of_the_rate_per_second": {"r²SCAN": 5.0, "HSE06": 4.6, "DD-PBE0": 4.1, "HISS": 3.7, "HSE06, relaxed": 4.6}, "range_in_decades": 1.4}, "400 °C": {"prefactor_THz": 130.0, "log10_of_the_rate_per_second": {"r²SCAN": 6.9, "HSE06": 6.6, "DD-PBE0": 6.2, "HISS": 5.8, "HSE06, relaxed": 6.6}, "range_in_decades": 1.1}}, "notes": ["Its rates count the other saddle given too, while the barrier and the prefactor beside them are those of r²SCAN's highest alone. A height over it is from single points at both saddles, as the search left them, with spin tested only at a narrow gap. Relaxed HSE06 takes HSE06's."]}]}, {"charge": "0", "start": {"vacant_O_site_in_the_perfect_film": {"its_metals_(and_how_many_O_each_has)": "Ga at 1.80 Å (4 O), Ga at 1.83 Å (4 O), Zn at 1.95 Å (4 O)", "Bader_charge_e": -1.31, "electron's_potential_energy_over_the_mean_at_O_eV": -0.08}, "trapped_electrons": {"of_the_highest_filled_level": "Ga with 3 O has 22% (and gains 0.69 e), Zn with 3 O has 21% (and gains 0.46 e)", "closest_of_those_metals": "Ga–Zn at 2.34 Å, against 3.06 in the perfect film"}}, "search": "14 relaxations at neighbouring places, 13 NEBs and 13 saddles", "ionising": "It can give electrons to the conduction band. In r²SCAN the lowest such way found has its top 1.39 eV over the start. That is only an upper bound, and has no rate, since the band lies well over its true edge at this k-point. That way is lower than any hop that was found at this charge, so in r²SCAN it would probably ionise first.", "hops": [{"hop": "the vacancy moves", "saddles_on_the_way": 1, "film's_change": {"furthest_move": "O by 2.10 Å", "move_over_0.5_Å": "2 O", "bonds_broken": "2 Ga–O", "bonds_made": "1 Ga–O and 1 Zn–O"}, "saddle": {"its_unstable_mode_moves_most": "O", "moving_O's_metals": "Ga at 1.91 Å (4 O), Zn at 2.05 Å (4 O), Ga at 2.33 Å (4 O)", "atoms_within_3.5_Å_of_the_moving_O_xyz": "O 0.00 0.00 0.00; Ga -1.73 0.69 0.45; Zn 1.03 -1.70 -0.51; Ga 1.45 0.94 1.56; Ga 1.05 1.82 -1.11; Ga -1.58 -1.98 -0.32; O 2.34 -0.70 -1.42; O -1.78 2.20 -0.63; O -2.82 -0.84 0.46; O 2.19 -0.72 2.00; O -0.57 -1.64 2.62; O -2.12 1.23 2.15; O 0.34 1.88 -2.88; Ga 1.14 -2.17 2.44", "imaginary_wavenumber_cm⁻¹": 358}, "end": {"trapped_electrons": {"of_the_highest_filled_level": "Ga with 3 O has 19% (and gains 0.61 e), Ga with 3 O has 18% (and gains 0.60 e)", "closest_of_those_metals": "Ga–Ga at 2.61 Å, against 3.33 in the perfect film"}, "metals_about_the_emptied_site": "Ga3"}, "end_over_the_start_eV": {"r²SCAN": 0.55, "HSE06": 0.53, "DD-PBE0": 0.55, "HISS": 0.62, "HSE06, relaxed": 0.53}, "barrier_eV": {"r²SCAN": 2.06, "HSE06": 2.28, "DD-PBE0": 2.48, "HISS": 2.82, "HSE06, relaxed": 2.29}, "barrier's_range_across_methods": {"eV": 0.75, "percent_of_their_mean": 32}, "zero-point_change_eV": -0.09, "rates": {"100 °C": {"prefactor_THz": 870.0, "log10_of_the_rate_per_second": {"r²SCAN": -12.9, "HSE06": -15.9, "DD-PBE0": -18.6, "HISS": -23.1, "HSE06, relaxed": -15.9}, "range_in_decades": 10.2}, "250 °C": {"prefactor_THz": 610.0, "log10_of_the_rate_per_second": {"r²SCAN": -5.1, "HSE06": -7.2, "DD-PBE0": -9.2, "HISS": -12.4, "HSE06, relaxed": -7.2}, "range_in_decades": 7.3}, "400 °C": {"prefactor_THz": 520.0, "log10_of_the_rate_per_second": {"r²SCAN": -0.7, "HSE06": -2.4, "DD-PBE0": -3.9, "HISS": -6.4, "HSE06, relaxed": -2.4}, "range_in_decades": 5.6}}}]}], "note_on_the_runs": "A run of rough relaxations has up to four, with the time of all and the steps of the longest.", "run_times": ["rough r²SCAN relaxations of a search, in our DFT code, 8 runs (161 atoms): 248 to 1,086 s each on 4 vCPUs (AMD EPYC, Intel Xeon).", "rough r²SCAN bands, with their saddles and descents, in our DFT code, 38 runs (161 atoms): 212 to 4,096 s each on 4 vCPUs (AMD EPYC, Intel Xeon).", "a rough r²SCAN saddle and its descents, in our DFT code, 3 runs (161 atoms): 343 to 531 s each on 4 vCPUs (AMD EPYC 9755).", "rough r²SCAN bands, with their saddles and descents, in our DFT code, 13 runs (161 atoms): 299 to 1,366 s each on 8 vCPUs (AMD EPYC, AMD EPYC 9755, Intel Xeon).", "r²SCAN saddle search and single point, in our DFT code, 5 runs (161 atoms): 178 to 351 s each on 8 vCPUs (AMD EPYC, AMD EPYC 9755).", "single points in HSE06, DD-PBE0, HISS, with the search for lower states, in our DFT code, 8 runs (161 atoms): 35 to 119 s each on one H100.", "HSE06 saddle search and single point, in our DFT code, 4 runs (161 atoms): 25 to 29 s each on one H100.", "r²SCAN relaxation and single point, in our DFT code, 4 runs (161 atoms): 143 to 219 s each on 8 vCPUs (AMD EPYC, AMD EPYC 9755).", "HSE06 relaxation and single point, in our DFT code, 4 runs (161 atoms): 21 to 25 s each on one H100.", "the whole cell's rough r²SCAN force constants, by finite differences, in our DFT code, 7 runs (161 atoms): 148 to 211 s each on one H100.", "single points in r²SCAN, HSE06, DD-PBE0, HISS, with the search for lower states, in our DFT code, 2 runs (161 atoms): 45 to 49 s each on one H100."]}